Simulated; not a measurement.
{"formula": "Ba2HgO2At2", "space_group": "C2/m", "property": "Bader charges", "method": {"name": "r²SCAN+rVV10, with Bader's analysis of the density", "program": "our DFT code", "known_error": "In our tests on over 100 crystals, our DFT code's and VASP's mean charges of an element differed by 0.01 e in the median, and by about 0.3 e at most, in perchlorates, where our DFT code's match a calculation with all the electrons."}, "notes": ["A Bader charge is not an oxidation state: in a salt it's usually smaller, and in an alloy it also counts how the atoms share the space.", "Our own script averages the atoms' charges, and gives any maximum of the density on a bond between two like atoms of a non-metal or metalloid to those atoms.", "The values leave out spin–orbit coupling.", "The remaining notes are on the crystal's structure and ground state.", "Nearly all the compounds of At from which the hull is built are copies of like elements' compounds, so a missing competing phase is likelier than usual.", "Spin–orbit coupling, left out unless a result names it, is strong in At. In our r²SCAN tests it raised four astatides' formation energies by 0.2 eV per At atom, lowered KAtF₄'s by as much, and narrowed the astatides' gaps by up to 0.9 eV.", "The gap in r²SCAN+rVV10 is typically 20 to 30% too narrow, by our tests.", "With spin–orbit coupling a gap in r²SCAN+rVV10 is usually too narrow, so it needn't be nearer the real one than the gap without."], "values": {"mean_charges_e": {"Ba": 1.52, "Hg": 0.76, "O": -1.21, "At": -0.69}, "mean_basin_volumes_Å3": {"Ba": 26.9, "Hg": 24.8, "O": 15.9, "At": 49.3}}, "structure": {"cell": {"a": 12.586, "b": 4.457, "c": 8.971, "beta": 123.84}, "sites": [["Ba", "4i", 0.2028, 0, 0.7849], ["Hg", "2a", 0, 0, 0], ["O", "4i", 0.1803, 0, 0.0597], ["At", "4i", 0.4242, 0, 0.6423]], "relaxed_in": "r²SCAN+rVV10", "starting_structure": "a guess, made by putting other elements into another crystal's structure, with its cell estimated from like compounds, by learned potentials and a fit to DFT's volumes"}, "ground_state": {"method": "r²SCAN+rVV10", "program": "our DFT code", "energy_above_hull_meV_per_atom": 0, "magnetic_order": "none"}, "run_times": {"this_property": ["Our DFT code, r²SCAN+rVV10 single point with Bader charges (7 atoms, 200 k-points): 52 s on 4 vCPUs (Intel Xeon)."]}}